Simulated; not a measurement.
{"material": "P4/nmm WO₃(001) on Pna2₁ CdP₂(100)", "family": "junctions of semiconductors and insulators", "design": {"substrate": "CdP2", "film": "WO3", "fit": 1}, "method": "One abrupt interface between two stoichiometric slabs in vacuum, at 0 K, with the film strained to the substrate. Indices are on the axes of each space group's standard setting. Each crystal was relaxed beforehand in r²SCAN+rVV10 in VASP. The learned potential PET-MAD ranked its faces and endings, and with D3 chose the arrangement, and but for magnetic metals and some other magnets set the film's thinning and inner displacements and each slab's far face, which DFT holds as they are. r²SCAN+rVV10 in our DFT code (PAW, 480 eV, dipole correction) relaxed up to 6 Å on each side of the interface, and the same atoms of each slab alone, for up to three pairs of endings. The values are those of the pair with the highest work of separation less the cost of its two cuts, which is the potential's less what the bare slabs gain in DFT. Band edges are those of the unstrained bulk crystals in HSE06, plus any spin–orbit shift from r²SCAN in VASP, lined up by the atoms' potentials in each slab's middle, and followed to the interface along any field there.", "check_against_measurements": {"summary": "The valence offsets were compared with published measurements on 103 pairs, whatever face was measured, and the conduction offsets on 40, many of them derived from measured gaps. They were 0.91 and 0.93 eV off (root mean square). Half of the valence offsets were within 0.38 eV, but 19 missed by over 1 eV, and the worst by 3.9 eV. Sorted afterwards, those with a face that is said to be made neutral by a partly filled plane, or with a warning of a field, did no better than predicting no change, and those with a gap of over 6 eV were about 1.2 eV off. The work and the dipole are unchecked. About a fifth of the library was added after this comparison: most of its magnets, ordered alloys and semimetals, every crystal of over 24 atoms, and those with Pr, Nd or a noble gas.", "properties": {"valence offset": {"bar": "missed, with a mean error in a change of 0.92 eV, against a bar of 0.35 and 1.76 for predicting no change", "least_change_taken_as_resolved": "0.95 eV"}, "conduction offset": {"bar": "missed, with a mean error in a change of 0.70 eV, against a bar of 0.35 and 1.42 for predicting no change", "least_change_taken_as_resolved": "0.95 eV"}}}, "warnings": ["Nothing tests how far the two crystals would react in time, or whether this interface could be grown. Other faces, endings or oxygen contents can give very different values."], "caution": "Some of these results are doubtful; see the notes after them.", "substrate": {"formula": "CdP2", "space_group": "Pna2_1", "lattice_lengths_A": [9.919, 5.402, 5.17], "face": "(100)", "cells_in_the_ending": 1, "outer_planes_before_relaxing": "Cd, P at 0.3 Å, P₂ at 1.5 Å, P at 2.7 Å", "on_the_relaxed_bare_face": "each element's outermost atom lies at a depth of 0.0 Å for P and 0.3 Å for Cd", "hse06_gap_eV": 2.12, "r2scan_rvv10_gap_without_spin_orbit_coupling_eV": 1.6, "spin_orbit_coupling_included": true, "bare_ionisation_energy_eV": 5.06, "bare_electron_affinity_eV": 2.94}, "film": {"formula": "WO3", "space_group": "P4/nmm", "lattice_lengths_A": [5.302, 5.302, 3.92], "face": "(001)", "cells_in_the_ending": 1, "outer_planes_before_relaxing": "O, WO₄ at 2.0 Å, W at 2.3 Å (the cut goes through a plane of O₂, and leaves it partly filled, with O)", "on_the_relaxed_bare_face": "each element's outermost atom lies at a depth of 0.0 Å for O and 1.7 Å for W", "note": "The lattice lengths are the unstrained crystal's, and the bare levels the strained film's.", "hse06_gap_eV": 1.66, "r2scan_rvv10_gap_without_spin_orbit_coupling_eV": 0.94, "spin_orbit_coupling_included": true, "bare_ionisation_energy_eV": 8.64, "bare_electron_affinity_eV": 6.98}, "fit": "1 cell of WO₃(001) on 1 of CdP₂(100), with [010] along [001], in 27.9 Å² and 72 atoms; the film is strained by +1.9% and −2.5% in the plane and +1.0% along its normal", "values": {"valence_offset_eV": -2.01, "conduction_offset_eV": -2.46, "work_of_separation_J_per_m2": 0.56, "shortest_distance_across_A": 2.24, "interface_dipole_eV": 1.57, "alignment": "a broken gap (type III), with the lower conduction edge in WO₃ and the higher valence edge in CdP₂"}, "standard_errors": {"valence_offset_eV": 0.2, "conduction_offset_eV": 0.2, "interface_dipole_eV": 0.2}, "definitions": {"valence_offset_eV": "The film's valence edge less the substrate's.", "conduction_offset_eV": "The film's conduction edge less the substrate's.", "work_of_separation_J_per_m2": "The energy to part the interface into two relaxed slabs, with the film still strained.", "shortest_distance_across_A": "The shortest distance between an atom of the substrate and one of the film.", "interface_dipole_eV": "How far joining raises the film's levels against the substrate's, from where a common vacuum level puts them.", "standard_errors": "Rough allowances for tied endings, a field in a slab, charge in r²SCAN's bands or a semimetal's gap on the k-mesh. They aren't statistical, and leave out the method's own error."}, "search": ["the learned potential PET-MAD, with D3's dispersion, relaxed 32 placings, and has a work of separation of 0.79 J/m² for this one", "CdP₂ ends, before relaxing and in one cell of its face, in Cd, P at 0.3 Å, P₂ at 1.5 Å, P at 2.7 Å", "WO₃ ends, before relaxing and in one cell of its face, in O, WO₄ at 2.0 Å, W at 2.3 Å (the cut goes through a plane of O₂, and leaves it partly filled, with O)"], "other_endings": [], "bonding": "shortest distance across 2.24 Å (O–Cd, the film's atom first); contacts within 1.17 times their covalent radii and 0.7 Å of both atoms' shortest: O–Cd 3.6 per nm² at 2.24 Å", "structure": {"cell_A": [[5.17, 0.0, 0.0], [0.0, 5.402, 0.0], [0.0, 0.0, 57.6]], "symbols": "Cd P P P P Cd Cd P P P P Cd Cd P P P P Cd Cd P P P P Cd O W O O O O W O O W O O O O W O O W O O O O W O O W O O O O W O O W O O O O W O O W O O O O W O", "substrate_atoms": 24, "positions_from_the_learned_potential_A": [[2.79, 0.64, 7.44], [4.52, 2.5, 7.15], [3.41, 3.84, 8.44], [0.71, 1.5, 8.59], [1.79, 3.02, 9.7], [0.01, 4.85, 10.04], [2.59, 2.16, 11.93], [4.38, 0.32, 12.27], [3.36, 4.18, 13.39], [0.77, 1.23, 13.52], [1.79, 5.08, 14.64], [0.0, 3.24, 14.98], [2.59, 0.54, 16.89], [4.38, 2.38, 17.23], [3.36, 3.93, 18.35], [0.77, 1.48, 18.48], [1.79, 3.02, 19.6], [0.0, 4.86, 19.94], [2.61, 2.17, 21.85], [4.39, 0.33, 22.15], [3.35, 4.2, 23.26], [0.85, 1.15, 23.41], [1.92, 5.15, 24.66], [0.16, 3.29, 24.61], [1.56, 5.29, 50.45], [1.57, 5.3, 48.77], [0.27, 1.29, 48.48], [0.23, 3.94, 48.47], [2.85, 3.89, 48.48], [2.89, 1.25, 48.48], [4.16, 2.6, 48.05], [1.57, 5.3, 46.37], [4.15, 2.59, 46.33], [1.57, 5.3, 44.63], [0.28, 1.25, 44.34], [0.26, 3.96, 44.34], [2.84, 3.93, 44.34], [2.87, 1.23, 44.34], [4.15, 2.59, 44.06], [1.57, 5.3, 42.41], [4.15, 2.59, 42.32], [1.57, 5.3, 40.67], [0.28, 1.25, 40.38], [0.26, 3.96, 40.38], [2.84, 3.93, 40.38], [2.87, 1.23, 40.38], [4.15, 2.59, 40.1], [1.57, 5.3, 38.45], [4.15, 2.59, 38.36], [1.57, 5.3, 36.71], [0.28, 1.25, 36.42], [0.26, 3.96, 36.42], [2.84, 3.93, 36.42], [2.87, 1.23, 36.43], [4.15, 2.59, 36.14], [1.57, 5.3, 34.49], [4.15, 2.59, 34.4], [1.57, 5.3, 32.75], [0.28, 1.25, 32.46], [0.26, 3.96, 32.47], [2.84, 3.93, 32.46], [2.87, 1.23, 32.47], [4.15, 2.59, 32.15], [1.57, 5.29, 30.47], [4.15, 2.6, 30.39], [1.55, 5.29, 28.76], [0.29, 1.22, 28.34], [0.29, 3.97, 28.34], [2.84, 3.96, 28.34], [2.84, 1.21, 28.32], [4.13, 2.58, 28.11], [4.16, 2.61, 26.37]], "relaxed_positions_A": [[2.79, 0.64, 7.44], [4.52, 2.5, 7.15], [3.41, 3.84, 8.44], [0.71, 1.5, 8.59], [1.79, 3.02, 9.7], [0.01, 4.85, 10.04], [2.59, 2.16, 11.93], [4.38, 0.32, 12.27], [3.36, 4.18, 13.39], [0.77, 1.23, 13.52], [1.79, 5.08, 14.64], [0.0, 3.24, 14.98], [2.59, 0.54, 16.89], [4.38, 2.38, 17.23], [3.36, 3.93, 18.35], [0.77, 1.48, 18.48], [1.79, 3.02, 19.6], [0.0, 4.86, 19.94], [2.61, 2.17, 21.85], [4.39, 0.34, 22.18], [3.33, 4.22, 23.3], [0.85, 1.17, 23.44], [1.91, 5.18, 24.71], [0.16, 3.31, 24.63], [1.56, 5.27, 50.38], [1.57, 5.27, 48.69], [0.27, 1.27, 48.4], [0.23, 3.92, 48.39], [2.85, 3.87, 48.4], [2.89, 1.23, 48.4], [4.16, 2.57, 47.97], [1.57, 5.28, 46.3], [4.15, 2.57, 46.26], [1.56, 5.27, 44.55], [0.28, 1.23, 44.27], [0.26, 3.94, 44.27], [2.84, 3.91, 44.26], [2.87, 1.21, 44.27], [4.15, 2.57, 43.98], [1.57, 5.27, 42.33], [4.15, 2.57, 42.24], [1.56, 5.27, 40.59], [0.28, 1.23, 40.31], [0.26, 3.94, 40.31], [2.84, 3.91, 40.31], [2.87, 1.21, 40.31], [4.15, 2.57, 40.02], [1.57, 5.27, 38.37], [4.15, 2.57, 38.28], [1.56, 5.27, 36.63], [0.28, 1.23, 36.35], [0.26, 3.94, 36.35], [2.84, 3.91, 36.35], [2.87, 1.21, 36.35], [4.15, 2.57, 36.06], [1.57, 5.27, 34.42], [4.15, 2.57, 34.32], [1.56, 5.27, 32.67], [0.28, 1.23, 32.39], [0.26, 3.94, 32.39], [2.84, 3.91, 32.39], [2.87, 1.21, 32.39], [4.15, 2.57, 32.1], [1.54, 5.27, 30.47], [4.16, 2.57, 30.35], [1.56, 5.26, 28.75], [0.29, 1.19, 28.32], [0.28, 3.94, 28.31], [2.83, 3.93, 28.35], [2.84, 1.19, 28.35], [4.14, 2.56, 28.1], [4.13, 2.57, 26.37]], "largest_force_eV_per_A": 0.038}, "notes_on_the_results": {"warnings": ["WO₃'s bare levels, and so the dipole, are those of its partly filled plane, and may be far from a real surface's. So may the line-up, where the crystals hardly bond.", "In r²SCAN's narrower gaps the two crystals' bands overlap, so charge that passes between them may make the offsets too small."]}, "run_times": ["structure search with the learned potential PET-MAD and D3 (72 atoms): 217 s on 16 vCPUs (AMD EPYC).", "r²SCAN+rVV10 potentials and edges of a bulk crystal in our DFT code, 2 runs (8 to 12 atoms): 7 to 8 s each on 16 vCPUs (AMD EPYC, Intel Xeon).", "HSE06 band edges of a bulk crystal in our DFT code, 2 runs (8 to 12 atoms): 5 to 13 s each on 16 vCPUs (AMD EPYC).", "r²SCAN+rVV10 relaxation of a slab in our DFT code, 3 runs (24 to 72 atoms): 22 to 357 s each on 16 vCPUs (AMD EPYC).", "r²SCAN+rVV10 single point of a slab in our DFT code, 3 runs (24 to 72 atoms): 8 to 52 s each on 16 vCPUs (AMD EPYC)."]}